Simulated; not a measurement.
{"formula": "ZnV2O2F8", "space_group": "P-1", "property": "Bader charges", "method": {"name": "r²SCAN+rVV10, with Bader's analysis of the density", "program": "our DFT code", "known_error": "In our tests on over 100 crystals, our DFT code's and VASP's mean charges of an element differed by 0.01 e in the median, and by about 0.3 e at most, in perchlorates, where our DFT code's match a calculation with all the electrons."}, "notes": ["A Bader charge is not an oxidation state: in a salt it's usually smaller, and in an alloy it also counts how the atoms share the space.", "Our own script averages the atoms' charges, and gives any maximum of the density on a bond between two like atoms of a non-metal or metalloid to those atoms.", "The remaining notes are on the crystal's structure and ground state.", "In our tests on thirteen oxides of pentavalent V, the gap in r²SCAN was from 13% narrower than the measured one to 30% wider, and more often wider."], "caution": "The crystal's structure or ground state is in some doubt; see the notes after the results.", "values": {"mean_charges_e": {"Zn": 1.58, "V": 2.44, "O": -0.6, "F": -0.66}, "mean_basin_volumes_Å3": {"Zn": 8.3, "V": 6.4, "O": 17.6, "F": 13.5}}, "structure": {"cell": {"a": 5.179, "b": 5.351, "c": 6.692, "alpha": 78.01, "beta": 80.04, "gamma": 74.88}, "sites": [["Zn", "1a", 0, 0, 0], ["V", "2i", 0.3657, 0.3536, 0.2285], ["O", "2i", 0.3658, 0.301, 0.4651], ["F", "2i", 0.1, 0.6567, 0.1935], ["F", "2i", 0.1221, 0.1752, 0.195], ["F", "2i", 0.3702, 0.9283, 0.8461], ["F", "2i", 0.3895, 0.4503, 0.8652]], "relaxed_in": "r²SCAN+rVV10", "starting_structure": "a guess, made by putting other elements into another crystal's structure, and relaxing or resizing it with learned potentials"}, "ground_state": {"method": "r²SCAN+rVV10", "program": "our DFT code", "energy_above_hull_meV_per_atom": 0, "magnetic_order": "none"}, "notes_on_the_results": {"notes": ["The basins leave out 5% of the cell, where the density is under 0.001 electrons per bohr³.", "The remaining notes are on the crystal's structure and ground state.", "The crystal's relaxation moved far from the starting structure."]}, "run_times": {"this_property": ["Our DFT code, r²SCAN+rVV10 single point with Bader charges (13 atoms, 245 k-points): 26 s on 16 vCPUs (Intel Xeon)."]}}